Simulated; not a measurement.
{"material": "amorphous Al₄₄Si₃₂Sc₂₄ oxide", "family": "silicate, aluminate and oxynitride glasses", "design": {"Al": 44, "Mg": 0, "Sr": 0, "La": 0, "Y": 0, "Sc": 24, "Ta": 0, "Ti": 0, "nitrogen": 0}, "nominal_atomic_percent": {"Al": 16.54, "Si": 12.03, "Sc": 9.02, "O": 62.41}, "method": "One small cell of this glass, which a learned potential quenched from the melt. r²SCAN in the DFT code relaxed the atoms without spin, in a cell whose volume the potential had set, and HSE06 was run on the result. A gap lies between a cell's highest filled and lowest empty levels at Γ, so tail and defect states count. The formation energy is from the elements' crystals and O₂ and N₂ molecules, with no correction. The quench is many orders of magnitude faster than any real melt's, and the glass has no hydrogen or pores, so a deposited film may be denser or lighter. This composition may crystallise or unmix when it is really melted.", "check_against_measurements": "None of these values has been checked against measurements.", "atoms_in_the_cell": {"Al": 13, "O": 50, "Sc": 7, "Si": 10}, "shows_crystalline_order": false, "formation_energy_ev_per_atom": -3.176, "r2scan_gap_ev": 4.309, "hse06_gap_ev": 5.734, "relaxation": {"converged": true, "steps": 9, "energy_change_ev": -0.105, "largest_force_left_ev_per_angstrom": 0.018}, "structure_from_the_learned_potential": {"cubic_cell_side_angstrom": 10.062, "positions_angstrom": {"Al": [[2.218, 5.105, 0.919], [6.031, 6.743, 6.345], [5.253, 5.527, 0.382], [4.813, 3.637, 2.534], [6.906, 3.582, 6.419], [4.491, 0.526, 2.981], [1.245, 7.642, 9.676], [4.621, 1.133, 5.941], [5.967, 6.101, 3.46], [8.509, 8.475, 6.591], [1.729, 6.947, 2.908], [4.069, 8.142, 4.917], [4.092, 8.021, 8.415]], "O": [[5.763, 1.711, 9.69], [1.168, 3.491, 4.791], [4.479, 6.806, 9.591], [3.206, 1.55, 9.17], [8.097, 2.714, 0.449], [7.765, 6.089, 3.801], [4.872, 0.426, 7.46], [3.128, 2.121, 5.902], [9.762, 0.961, 8.997], [3.429, 7.471, 3.339], [1.002, 5.966, 6.733], [6.546, 3.324, 2.421], [3.992, 4.558, 1.19], [4.851, 4.771, 3.899], [9.243, 3.323, 2.826], [4.509, 9.3, 9.599], [0.057, 6.783, 3.851], [1.655, 9.274, 0.187], [5.664, 7.311, 4.674], [1.606, 1.076, 3.993], [7.422, 2.846, 7.968], [2.179, 6.986, 1.106], [7.581, 7.108, 6.891], [7.967, 1.012, 2.507], [7.768, 9.722, 0.235], [1.611, 5.116, 2.667], [8.162, 8.333, 2.362], [9.657, 8.192, 9.245], [5.65, 2.538, 5.75], [1.556, 3.483, 0.73], [2.315, 8.175, 5.495], [3.981, 2.192, 2.953], [5.804, 9.629, 2.155], [6.256, 4.408, 9.653], [5.737, 6.539, 1.781], [1.467, 5.674, 9.299], [2.292, 7.88, 8.14], [0.991, 1.185, 1.562], [0.208, 8.464, 6.61], [3.281, 9.803, 2.029], [8.158, 9.817, 7.634], [0.728, 3.432, 7.991], [4.479, 9.946, 4.671], [0.536, 1.142, 6.17], [4.594, 7.689, 6.782], [8.532, 3.605, 5.771], [1.038, 8.778, 2.82], [5.866, 4.998, 6.454], [3.07, 4.611, 7.299], [8.635, 8.717, 4.792]], "Sc": [[1.3, 2.917, 2.626], [9.517, 4.666, 4.371], [4.158, 4.049, 5.752], [0.677, 9.462, 4.764], [9.312, 2.172, 7.349], [1.379, 1.878, 9.672], [4.249, 8.031, 1.379]], "Si": [[4.591, 0.781, 9.009], [8.884, 9.622, 9.108], [1.619, 2.018, 5.315], [7.956, 2.609, 2.084], [1.492, 7.529, 6.751], [1.578, 4.844, 7.866], [6.826, 2.931, 9.498], [7.416, 9.69, 1.816], [1.684, 9.794, 1.693], [8.629, 7.501, 3.67]]}}, "structure_relaxed_by_dft": {"cubic_cell_side_angstrom": 10.062, "positions_angstrom": {"Al": [[2.229, 5.095, 0.909], [6.062, 6.716, 6.333], [5.262, 5.52, 0.362], [4.803, 3.641, 2.51], [6.895, 3.567, 6.416], [4.483, 0.527, 2.984], [1.263, 7.683, 9.704], [4.588, 1.133, 5.943], [5.961, 6.095, 3.449], [8.52, 8.396, 6.606], [1.732, 6.931, 2.911], [4.086, 8.139, 4.919], [4.118, 8.037, 8.416]], "O": [[5.745, 1.72, 9.672], [1.157, 3.507, 4.771], [4.475, 6.823, 9.611], [3.192, 1.55, 9.176], [8.077, 2.699, 0.438], [7.765, 6.072, 3.791], [4.832, 0.406, 7.457], [3.105, 2.145, 5.914], [9.743, 0.949, 8.952], [3.43, 7.442, 3.357], [1.015, 6.028, 6.784], [6.54, 3.363, 2.392], [4.0, 4.559, 1.164], [4.835, 4.774, 3.877], [9.219, 3.334, 2.806], [4.514, 9.308, 9.616], [0.052, 6.745, 3.809], [1.612, 9.336, 0.21], [5.678, 7.303, 4.673], [1.622, 1.079, 4.008], [7.429, 2.821, 7.952], [2.171, 7.012, 1.12], [7.645, 6.983, 6.842], [7.927, 1.031, 2.511], [7.788, 9.731, 0.255], [1.647, 5.099, 2.656], [8.15, 8.331, 2.375], [9.665, 8.176, 9.256], [5.634, 2.527, 5.748], [1.569, 3.458, 0.724], [2.33, 8.21, 5.518], [4.001, 2.192, 2.943], [5.803, 9.622, 2.158], [6.26, 4.408, 9.61], [5.729, 6.538, 1.77], [1.525, 5.67, 9.308], [2.314, 7.921, 8.172], [0.971, 1.191, 1.601], [0.222, 8.512, 6.623], [3.275, 9.786, 2.041], [8.081, 9.687, 7.668], [0.747, 3.48, 7.966], [4.477, 9.947, 4.672], [0.498, 1.197, 6.157], [4.632, 7.672, 6.795], [8.516, 3.609, 5.752], [1.028, 8.796, 2.859], [5.849, 4.974, 6.438], [3.087, 4.634, 7.274], [8.648, 8.678, 4.808]], "Sc": [[1.295, 2.928, 2.612], [9.49, 4.648, 4.354], [4.162, 4.049, 5.725], [0.67, 9.483, 4.783], [9.356, 2.255, 7.385], [1.385, 1.808, 9.72], [4.284, 8.028, 1.375]], "Si": [[4.573, 0.782, 9.006], [8.873, 9.596, 9.096], [1.606, 2.042, 5.31], [7.931, 2.62, 2.065], [1.512, 7.582, 6.785], [1.614, 4.879, 7.863], [6.823, 2.924, 9.476], [7.417, 9.692, 1.823], [1.677, 9.805, 1.736], [8.631, 7.483, 3.67]]}}, "run_times": ["a learned potential's quench at 7 K/ps in LAMMPS, 4 melts to a run, 4 runs (399 atoms): 4,162 to 4,212 s each on 4 vCPUs (AMD EPYC).", "a learned potential's quench of 6 small cells in LAMMPS (80 atoms): 238 s on 4 vCPUs (AMD EPYC).", "r²SCAN relaxation, 6 runs (77 to 80 atoms): 22 to 66 s each on 16 vCPUs (AMD EPYC, Intel Xeon).", "r²SCAN single point, 6 runs (77 to 80 atoms): 7 to 12 s each on 16 vCPUs (AMD EPYC, Intel Xeon).", "HSE06 single point, 6 runs (77 to 80 atoms): 12 to 17 s each on 16 vCPUs (AMD EPYC)."]}